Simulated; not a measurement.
{"title": "Ordered monolayers of R–NH₂ (R = 1H,1H,2H,2H-perfluorodecyl) on bare NiAl(110)", "method": "Plane-wave PAW DFT in VASP 6.6.1, at 0 K with no vibrations. rev-vdW-DF2 relaxed the structures, and r²SCAN+rVV10, optB88-vdW and BEEF-vdW are single points on those. The three vdW-DFs use VASP's recommended PAW datasets at 500 eV, and r²SCAN+rVV10 harder ones at 600 eV. The single points have real-space projectors, a dipole correction and on a metal a finer mesh of k-points than the relaxations. Smearing is Gaussian, of 0.15 eV on a metal and otherwise 0.03, and energies are extrapolated to none. At each density, rigid molecules with extended chains were packed from random starts, the learned potential PET-MAD-S with D3 relaxed and varied the best of those, and DFT relaxed the lowest few. The free molecule is the lowest of up to four conformers, with its chain extended.", "known_errors": "This kind of calculation missed our marks against measured monolayers, each of which was compared at its measured density, or else at the one with the lowest energy per molecule. For 33 layers the change of work function was off by 0.5 to 0.6 eV (69 to 87%, by the functional), mostly too negative, which is about as poor as guessing one value. Only 8 of those were measured from a clean face, and there rev-vdW-DF2 was off by 0.4 eV (56%). The tilts of 22 were off by 23° (109%), mostly too large. The thicknesses of 13 were off by 18%, and the densities of 18 by 19%, both mostly too small. The energies are unchecked. A second, harder search of 55 random layers found a packing over 0.1 eV lower for 3 of them, by up to 0.3 eV (16%). It moved their changes of work function, which depend strongly on the packing, by about 0.14 eV (12%) on average, and by up to 1.6 eV. Finer k-points moved 16 layers' energies by at most 0.02 eV (0.3% on average). The layer is a perfect crystal with at most three molecules in its cell, on a flat face. So small a cell can space the heads unevenly, which overstates a layer's crowding. A real layer has disordered chains, domains and pinholes, and may rebuild the face, as thiolates do on Cu, Ag and Au by binding adatoms. The search started from the stated form of the head, with acidic protons free to move, so another form may be lower. No barrier to forming the layer, or to its falling apart, was calculated. The energies leave out the entropy that a gas loses on binding, and any solvent, so they don't by themselves say which density forms. ", "face": {"name": "bare NiAl(110)", "made": "The slab was cut from the bulk crystal, with 4 atomic layers. The lowest 2 are held at the bulk's places. It keeps the lattice constants of r²SCAN+rVV10, and was relaxed again in each layer's own cell."}, "molecule": {"formula": "C₁₀H₆F₁₇N", "smiles": "NCCC(F)(F)C(F)(F)C(F)(F)C(F)(F)C(F)(F)C(F)(F)C(F)(F)C(F)(F)F", "R": "1H,1H,2H,2H-perfluorodecyl"}, "equation": "R–NH₂ → RNH₂*", "notation": "* marks what is on the face, and a negative energy is downhill from the clean face and the gas. A tilt is from the face's normal, and the thickness runs from the clean face's highest atom to each molecule's highest, both other than H, and is averaged over the cell's molecules. The change of work function is that of the vacuum level over the face, against that under the slab.", "layers": [{"molecules_per_nm²": 3.46, "area_per_molecule_Å²": 28.9, "molecules_in_the_cell": 2, "k_points": "4×8", "energy_of_the_equation_per_molecule_eV": {"rev-vdW-DF2": -1.51, "r²SCAN+rVV10": -1.76, "optB88-vdW": -2.01, "BEEF-vdW": -1.44}, "energy_per_area_in_rev-vdW-DF2_eV_per_nm²": -5.2, "change_of_work_function_eV": {"rev-vdW-DF2": -1.45, "r²SCAN+rVV10": -1.58, "optB88-vdW": -1.46, "BEEF-vdW": -1.4}, "work_function_of_the_clean_slab_eV": {"rev-vdW-DF2": 4.92, "r²SCAN+rVV10": 4.87, "optB88-vdW": 4.9, "BEEF-vdW": 4.91}, "tilt_of_each_tail_degrees": [34, 32], "thickness_Å": 13.8, "gauche_bonds_within_the_cell's_tails": 0, "each_molecule's_bonds_to_the_face_Å": ["N–Al 2.14", "N–Al 2.15"], "packings_relaxed_with_the_potential": 80, "DFT's_other_packings_above_it_eV_per_molecule": [0.01, 0.1]}, {"molecules_per_nm²": 2.89, "area_per_molecule_Å²": 34.6, "molecules_in_the_cell": 1, "k_points": "6×8", "energy_of_the_equation_per_molecule_eV": {"rev-vdW-DF2": -1.58, "r²SCAN+rVV10": -1.87, "optB88-vdW": -2.09, "BEEF-vdW": -1.45}, "energy_per_area_in_rev-vdW-DF2_eV_per_nm²": -4.6, "change_of_work_function_eV": {"rev-vdW-DF2": -0.87, "r²SCAN+rVV10": -0.95, "optB88-vdW": -0.87, "BEEF-vdW": -0.83}, "work_function_of_the_clean_slab_eV": {"rev-vdW-DF2": 4.92, "r²SCAN+rVV10": 4.88, "optB88-vdW": 4.9, "BEEF-vdW": 4.91}, "tilt_of_each_tail_degrees": [49], "thickness_Å": 11.8, "gauche_bonds_within_the_cell's_tails": 0, "each_molecule's_bonds_to_the_face_Å": ["N–Al 2.11"], "packings_relaxed_with_the_potential": 80, "DFT's_other_packings_above_it_eV_per_molecule": [0.02, 0.05]}, {"molecules_per_nm²": 2.47, "area_per_molecule_Å²": 40.4, "molecules_in_the_cell": 2, "k_points": "4×6", "energy_of_the_equation_per_molecule_eV": {"rev-vdW-DF2": -1.64, "r²SCAN+rVV10": -1.84, "optB88-vdW": -2.07, "BEEF-vdW": -1.52}, "energy_per_area_in_rev-vdW-DF2_eV_per_nm²": -4.1, "change_of_work_function_eV": {"rev-vdW-DF2": -1.14, "r²SCAN+rVV10": -1.24, "optB88-vdW": -1.15, "BEEF-vdW": -1.1}, "work_function_of_the_clean_slab_eV": {"rev-vdW-DF2": 4.89, "r²SCAN+rVV10": 4.86, "optB88-vdW": 4.88, "BEEF-vdW": 4.89}, "tilt_of_each_tail_degrees": [50, 53], "thickness_Å": 11.2, "gauche_bonds_within_the_cell's_tails": 0, "each_molecule's_bonds_to_the_face_Å": ["N–Al 2.12", "N–Al 2.11"], "packings_relaxed_with_the_potential": 80, "DFT's_other_packings_above_it_eV_per_molecule": [0.05, 0.1]}], "between_the_densities": {"molecules_per_nm²_with_the_lowest_energy_per_molecule": {"rev-vdW-DF2": 2.47, "r²SCAN+rVV10": 2.89, "optB88-vdW": 2.89, "BEEF-vdW": 2.47}, "one_density_is_within_0.05_eV_of_the_lowest_in_every_method": true, "energy_of_each_added_molecule_eV": {"from 2.47 to 2.89 per nm²": {"rev-vdW-DF2": -1.2, "r²SCAN+rVV10": -2.0, "optB88-vdW": -2.2, "BEEF-vdW": -1.0}, "from 2.89 to 3.46 per nm²": {"rev-vdW-DF2": -1.2, "r²SCAN+rVV10": -1.2, "optB88-vdW": -1.6, "BEEF-vdW": -1.4}}, "note": "An added molecule's energy is a small difference between two layers, which magnifies their errors several times."}, "structure_of_one_layer": {"molecules_per_nm²": 3.46, "cell_Å": [[-8.572, 8.082, 0.0], [-2.857, -4.041, 0.0], [0.0, 0.0, 42.0]], "atoms_Å": ["Ni -2.86 2.02 1.00 held", "Al -4.29 4.04 1.00 held", "Ni -5.71 4.04 3.02 held", "Al -7.14 2.02 3.02 held", "Ni -8.59 2.02 5.05", "Al -7.14 4.04 5.06", "Ni -8.56 4.05 6.98", "Al -7.14 6.07 7.36", "Ni -8.57 6.06 1.00 held", "Al -1.43 0.00 1.00 held", "Ni -2.86 0.00 3.02 held", "Al -4.29 -2.02 3.02 held", "Ni -2.89 2.02 5.07", "Al -4.29 -0.01 5.06", "Ni -5.71 -0.01 6.97", "Al -4.31 2.01 7.38", "Ni -2.86 -2.02 1.00 held", "Al -4.29 0.00 1.00 held", "Ni -5.71 0.00 3.02 held", "Al -4.29 2.02 3.02 held", "Ni -5.70 2.02 5.04", "Al -4.29 4.05 5.06", "Ni -5.72 4.05 6.98", "Al -7.13 2.02 7.15", "Ni -8.57 2.02 1.00 held", "Al -10.00 4.04 1.00 held", "Ni 0.00 0.00 3.02 held", "Al -1.43 -2.02 3.02 held", "Ni -2.85 -2.02 5.02", "Al -1.43 0.00 5.05", "Ni -2.85 0.00 6.98", "Al -4.27 -2.01 7.15", "Ni -5.71 2.02 1.00 held", "Al -7.14 4.04 1.00 held", "Ni -8.57 4.04 3.02 held", "Al -7.14 6.06 3.02 held", "Ni -8.55 6.06 5.07", "Al -10.00 4.05 5.07", "Ni -0.02 -0.00 6.99", "Al -1.45 -2.03 7.17", "N -4.04 2.15 9.49", "C -3.63 0.93 10.23", "C -2.63 1.23 11.35", "C -2.32 -0.01 12.16", "F -1.79 -1.02 11.36", "F -3.50 -0.51 12.70", "C -1.33 0.25 13.33", "F -0.13 0.61 12.76", "F -1.81 1.30 14.04", "C -1.05 -0.94 14.31", "F -2.24 -1.36 14.83", "F -0.48 -1.96 13.60", "C -0.10 -0.58 15.52", "F 1.12 -0.23 14.99", "F -0.62 0.49 16.18", "C 0.12 -1.74 16.55", "F 0.68 -2.80 15.90", "F -1.09 -2.10 17.06", "C 1.05 -1.36 17.77", "F 0.51 -0.29 18.42", "F 2.28 -1.02 17.27", "C 1.26 -2.51 18.82", "F 0.04 -2.85 19.34", "F 1.80 -3.59 18.19", "C 2.19 -2.15 20.02", "F 1.67 -1.15 20.76", "F 2.29 -3.25 20.81", "F 3.42 -1.81 19.60", "H -3.29 2.85 9.47", "H -4.85 2.60 9.92", "H -3.19 0.22 9.50", "H -4.55 0.46 10.63", "H -1.68 1.60 10.91", "H -3.01 2.00 12.04", "N -7.28 6.18 9.51", "C -6.01 5.97 10.20", "C -6.08 5.95 11.73", "C -4.70 5.67 12.30", "F -3.81 6.67 11.91", "F -4.19 4.48 11.78", "C -4.67 5.56 13.85", "F -4.97 6.80 14.35", "F -5.65 4.69 14.22", "C -3.32 5.07 14.48", "F -3.17 3.75 14.18", "F -2.29 5.77 13.92", "C -3.25 5.24 16.04", "F -3.14 6.57 16.32", "F -4.41 4.77 16.59", "C -2.05 4.49 16.71", "F -0.91 4.85 16.05", "F -2.24 3.14 16.56", "C -1.86 4.79 18.24", "F -3.02 4.46 18.89", "F -1.62 6.12 18.41", "C -0.68 4.00 18.92", "F -0.90 2.66 18.79", "F 0.48 4.32 18.28", "C -0.47 4.30 20.44", "F -1.57 3.97 21.16", "F 0.57 3.55 20.87", "F -0.19 5.60 20.65", "H -7.69 7.11 9.69", "H -7.99 5.47 9.75", "H -5.32 6.75 9.84", "H -5.60 5.01 9.82", "H -6.42 6.92 12.13", "H -6.77 5.17 12.09"]}, "run_times": ["rev-vdW-DF2 relaxation of a molecule in VASP, with the learned potential PET-MAD-S choosing the steps, 2 runs (34 atoms): 573 to 950 s each on 32 vCPUs (AMD EPYC, Intel Xeon).", "single points of a molecule in VASP, in rev-vdW-DF2, optB88-vdW, BEEF-vdW (34 atoms): 1,063 s on 32 vCPUs (AMD EPYC).", "single points of a molecule in VASP, in r²SCAN+rVV10 (34 atoms): 461 s on 32 vCPUs (AMD EPYC).", "search over packings with the learned potential PET-MAD-S and D3, 2 runs (108 to 124 atoms): 536 to 592 s each on 32 vCPUs (Intel Xeon).", "rev-vdW-DF2 relaxation in VASP, with the learned potential PET-MAD-S choosing the steps, 12 runs (56 to 124 atoms): 1,547 to 19,757 s each on 32 vCPUs (AMD EPYC, Intel Xeon).", "rev-vdW-DF2 relaxation in VASP, with the learned potential PET-MAD-S choosing the steps, 4 runs (24 to 40 atoms): 884 to 1,133 s each on 16 vCPUs (AMD EPYC, Intel Xeon).", "single points in VASP, in rev-vdW-DF2, optB88-vdW, BEEF-vdW, 6 runs (56 to 124 atoms): 2,239 to 9,122 s each on 32 vCPUs (AMD EPYC, Intel Xeon).", "single points in VASP, in r²SCAN+rVV10, 6 runs (24 to 124 atoms): 3,858 to 24,686 s each on 32 vCPUs (AMD EPYC).", "single points in VASP, in rev-vdW-DF2, with spin, 3 runs (58 to 124 atoms): 839 to 2,215 s each on 32 vCPUs (AMD EPYC).", "single points in VASP, in rev-vdW-DF2, optB88-vdW, BEEF-vdW, 2 runs (24 to 40 atoms): 2,245 to 2,789 s each on 16 vCPUs (AMD EPYC).", "search over packings with the learned potential PET-MAD-S and D3 (58 atoms): 362 s on 16 vCPUs (Intel Xeon)."]}